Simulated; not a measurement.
{"formula": "Cs2AgP2O7", "space_group": "Cc", "property": "magnetic ground state among collinear orders", "method": {"name": "r²SCAN", "program": "dft", "known_error": "On insulators without a U in our tests, it told rightly whether a magnet has a net moment or is an antiferromagnet in 124 of 135, missed measured ordered moments by 0.4 μB on average, and gave an order to 9 of 22 that really have none. Its competing phases and elements may have used any of our builds. Put on one zero, their energies agreed within 0.13 meV per atom in nine of ten, but about one magnetic run in fifty ended in another state."}, "notes": ["The moments are spins alone, and a site's is that within a sphere whose radius is about 0.4 of its atom's shortest bond.", "A label such as O2 counts that element's sites, in the structure's order."], "caution": "Some of these results are doubtful; see the notes after them.", "values": {"magnetic_order": "antiferromagnetic", "kind_of_order_is_decided_in_this_method": true, "net_moment_μB_per_formula_unit": 0.0, "site_moments_μB": {"Ag": [0.44, -0.44], "O2": [0.09, -0.09], "O4": [0.06, -0.06], "O6": [0.08, -0.08], "O7": [0.08, -0.08]}, "list_of_orders": [{"order": "the ground state's order (spins opposed in none of the Ag–Ag pairs at 5.96 Å and all at 6.39 Å)", "energy_meV_per_magnetic_atom": -12.2}, {"order": "spins opposed in half of the Ag–Ag pairs at 5.96 Å and all at 6.39 Å", "energy_meV_per_magnetic_atom": -11.5}, {"order": "spins opposed in all of the Ag–Ag pairs at 5.96 Å and all at 6.39 Å", "energy_meV_per_magnetic_atom": -10.8}, {"order": "spins opposed in none of the Ag–Ag pairs at 5.96 Å and half at 6.39 Å", "energy_meV_per_magnetic_atom": -6.3}, {"order": "parallel spins", "energy_meV_per_magnetic_atom": 0}]}, "structure": {"cell": {"a": 7.214, "b": 13.367, "c": 10.37, "beta": 109.05}, "sites": [["Cs", "4a", 0, 0.0401, 0], ["Cs", "4a", 0.1295, 0.2859, 0.6949], ["Ag", "4a", 0.0335, 0.3889, 0.1544], ["P", "4a", 0.2522, 0.208, 0.3788], ["P", "4a", 0.3897, 0.0014, 0.3518], ["O", "4a", 0.0632, 0.186, 0.4035], ["O", "4a", 0.0834, 0.4961, 0.3202], ["O", "4a", 0.2376, 0.0712, 0.7701], ["O", "4a", 0.2539, 0.2953, 0.2843], ["O", "4a", 0.3076, 0.113, 0.3], ["O", "4a", 0.4215, 0.005, 0.005], ["O", "4a", 0.4317, 0.2253, 0.5078]], "relaxed_in": "r²SCAN", "starting_structure": "a guess, made by putting other elements into another crystal's structure, and relaxing or resizing it with learned potentials"}, "ground_state": {"method": "r²SCAN", "program": "dft", "energy_above_hull_meV_per_atom": 0}, "notes_on_the_results": {"notes": ["By their coarse meshes of k-points, the list's energies can be several meV off.", "Spins are parallel out to 5.97 Å, and opposed in all of the Ag–Ag pairs at 6.44 Å and in none at 7.21 Å. The spins form alternating (100) layers, 3.4 Å apart.", "This is the lowest state found from ten collinear starts. The list's distances and energies, per Ag, are from rougher runs with fewer k-points, on the structure relaxed from parallel spins. With the two compared states relaxed and with the full k-points, this state lies 18.3 meV per Ag below parallel spins. The list leaves out further states, from −5.5 up.", "Without a U, the gap in r²SCAN of a compound with moments on an open d shell can be several times too narrow."]}}